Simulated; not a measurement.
{"material": "P6₃/mmc Ti₂InN(0001) on P6₃/mmc MoTe₂(0001)", "family": "metals on semiconductors and insulators", "design": {"substrate": "MoTe2", "film": "Ti2InN", "fit": 1}, "method": "One abrupt interface between two stoichiometric slabs in vacuum, at 0 K, with the film strained to the substrate. Indices are on the axes of each space group's standard setting. Each crystal was relaxed beforehand in r²SCAN+rVV10 in VASP. The learned potential PET-MAD ranked its faces and endings, and with D3 chose the arrangement, and but for magnetic metals and some other magnets set the film's thinning and inner displacements and each slab's far face, which DFT holds as they are. r²SCAN+rVV10 in our DFT code (PAW, 480 eV, dipole correction) relaxed up to 6 Å on each side of the interface, and the same atoms of each slab alone, for up to three pairs of endings. The values are those of the pair with the highest work of separation less the cost of its two cuts, which is the potential's less what the bare slabs gain in DFT. Band edges are those of the unstrained bulk crystals in HSE06, plus any spin–orbit shift from r²SCAN in VASP, lined up by the atoms' potentials in each slab's middle, and followed to the interface along any field there.", "check_against_measurements": {"summary": "The barriers were compared with published measurements on 249 pairs, whatever face was measured and with a pair's two barriers related by its measured gap, and were 0.45 eV off for electrons and 0.53 for holes (root mean square), with the largest misses on wide gaps. Their differences between two substrates under one metal beat predicting none, though for electrons only narrowly without the gaps of over 5 eV, but those between two metals on one substrate didn't: they were 0.44 eV off against 0.38, though 70% of those measured at 0.2 eV or more had the right sign. The works were compared with those of 62 pairs, mostly from liquid drops on ceramics or glass and then raised by 28% (the median by which the solid metals' calculated surface energies exceed their liquids' measured surface tensions), and were 0.76 J/m² too high on average, most of all on nitrides, SiC and diamond, and their differences were worse than predicting none (1.04 against 0.54 J/m²). The dipole is unchecked. Where two metals' barriers were calculated to differ by 0.65 eV or more, the measured difference was typically a third of that, so a ranking of metals is the calculation's, and may not hold in real contacts. The 25 electron barriers that were calculated at 0.6 eV or less, with 1.5 eV or more for holes, were 0.5 eV too low on average. About a fifth of the library was added after this comparison: most of its magnets, ordered alloys and semimetals, every crystal of over 24 atoms, and those with Pr, Nd or a noble gas. Eleven electron barriers with those metals, seven of them Cr's, were then 0.77 eV off, or 0.43 without Cr on BN, which was 2.2 eV too low. Three more were stopped unfinished.", "properties": {"electron barrier": {"bar": "missed, with an error in a change of substrate of 0.63 eV, against a bar of 0.40 and 1.31 for predicting no change", "least_change_taken_as_resolved": "0.65 eV"}, "hole barrier": {"bar": "missed, with an error in a change of substrate of 0.80 eV, against a bar of 0.40 and 1.71 for predicting no change", "least_change_taken_as_resolved": "0.8 eV"}}, "failed": {"a barrier's change between two metals on one substrate": "an error of 0.44 eV, against a bar of 0.40 and 0.38 for predicting no change", "work of separation": "an error in a change of 1.04 J/m², against a bar of 0.45 and 0.54 for predicting no change"}}, "known_limit": "Against measurements of liquid metals on crystals with a gap, this method's works of separation did worse than predicting no change. They are those of ideal, clean faces, and can be many times the measured ones, above all on diamond, SiC and nitrides.", "warnings": ["Nothing tests how far the two crystals would react in time, or whether this interface could be grown. Other faces, endings or oxygen contents can give very different values."], "substrate": {"formula": "MoTe2", "space_group": "P6_3/mmc", "lattice_lengths_A": [3.546, 3.546, 14.239], "face": "(0001)", "cells_in_the_ending": 1, "outer_planes_before_relaxing": "Te, Mo at 1.8 Å", "on_the_relaxed_bare_face": "each element's outermost atom lies at a depth of 0.0 Å for Te and 1.8 Å for Mo", "hse06_gap_eV": 1.21, "r2scan_rvv10_gap_without_spin_orbit_coupling_eV": 0.9, "spin_orbit_coupling_included": true, "bare_ionisation_energy_eV": 5.14, "bare_electron_affinity_eV": 3.93}, "film": {"formula": "Ti2InN", "space_group": "P6_3/mmc", "lattice_lengths_A": [3.065, 3.065, 13.999], "face": "(0001)", "cells_in_the_ending": 1, "outer_planes_before_relaxing": "Ti, N at 1.1 Å, Ti at 2.2 Å", "on_the_relaxed_bare_face": "each element's outermost atom lies at a depth of 0.0 Å for Ti, 1.1 Å for N and 4.6 Å for In", "note": "The lattice lengths are the unstrained crystal's, and the bare levels the strained film's.", "bare_work_function_eV": 4.88}, "fit": "4 cells of Ti₂InN(0001) on 3 of MoTe₂(0001), with [2-1-10] along [1-100], in 32.7 Å² and 68 atoms; the film is strained by +0.2% and +0.2% in the plane and +0.0% along its normal", "values": {"electron_barrier_eV": 0.42, "hole_barrier_eV": 0.78, "work_of_separation_J_per_m2": 1.78, "shortest_distance_across_A": 2.76, "interface_dipole_eV": 0.52}, "standard_errors": {}, "definitions": {"electron_barrier_eV": "The substrate's conduction edge less the Fermi level.", "hole_barrier_eV": "The Fermi level less the substrate's valence edge.", "work_of_separation_J_per_m2": "The energy to part the interface into two relaxed slabs, with the film still strained.", "shortest_distance_across_A": "The shortest distance between an atom of the substrate and one of the film.", "interface_dipole_eV": "How far joining raises the film's levels against the substrate's, from where a common vacuum level puts them."}, "search": ["the learned potential PET-MAD, with D3's dispersion, relaxed 32 placings of 2 pairs of endings, and has a work of separation of 2.34 J/m² for this one", "MoTe₂ ends, before relaxing and in one cell of its face, in Te, Mo at 1.8 Å", "Ti₂InN ends, before relaxing and in one cell of its face, in Ti, N at 1.1 Å, Ti at 2.2 Å"], "other_endings": [], "bonding": "shortest distance across 2.76 Å (Ti–Te, the film's atom first); contacts within 1.17 times their covalent radii and 0.7 Å of both atoms' shortest: Ti–Te 21.4 per nm² at 2.76–2.88 Å", "structure": {"cell_A": [[0.0, 6.142, 0.0], [-5.319, -3.071, 0.0], [0.0, 0.0, 51.84]], "symbols": "Te Mo Te Te Mo Te Te Mo Te Te Mo Te Te Mo Te Te Mo Te Te Mo Te Te Mo Te Te Mo Te Te Mo Te Te Mo Te Te Mo Te In Ti N Ti In Ti N Ti In Ti N Ti In Ti N Ti In Ti N Ti In Ti N Ti In Ti N Ti In Ti N Ti", "substrate_atoms": 36, "positions_from_the_learned_potential_A": [[-1.78, 1.02, 6.52], [-3.55, 2.05, 8.31], [-1.78, 1.02, 10.1], [-3.55, 2.05, 13.58], [-1.77, 1.02, 15.38], [-3.55, 2.05, 17.17], [-1.77, 1.02, 20.7], [-3.55, 2.05, 22.49], [-1.77, 1.02, 24.29], [-3.54, 2.02, 27.94], [-1.55, 0.87, 29.54], [-3.54, 2.03, 31.07], [-3.55, -2.05, 6.52], [-0.01, 2.05, 8.31], [-3.55, -2.05, 10.1], [0.0, 2.05, 13.58], [-3.55, -2.05, 15.38], [0.0, 2.05, 17.17], [-3.55, -2.05, 20.7], [0.0, 2.05, 22.49], [-3.55, -2.05, 24.29], [-5.31, -1.05, 27.69], [-3.53, -1.82, 29.54], [-5.31, -1.05, 31.5], [-0.0, 4.09, 6.52], [-1.78, -1.02, 8.31], [-0.01, 4.09, 10.1], [-1.77, 5.12, 13.58], [0.0, 4.09, 15.38], [-1.77, 5.12, 17.17], [0.0, 4.09, 20.7], [-1.77, 5.12, 22.49], [0.0, 4.09, 24.29], [-1.76, 5.1, 27.68], [-0.21, 3.95, 29.54], [-1.76, 5.09, 31.52], [-1.76, 5.09, 45.32], [-0.88, 3.55, 42.87], [-2.65, 3.55, 41.76], [-1.76, 5.08, 40.66], [-0.88, 3.55, 38.31], [-1.77, 5.08, 35.96], [-2.64, 3.55, 34.86], [-0.87, 3.56, 33.75], [-1.76, 2.02, 45.32], [-0.88, 0.48, 42.87], [-2.65, 0.48, 41.76], [-1.76, 2.01, 40.66], [-0.88, 0.48, 38.31], [-1.77, 2.01, 35.96], [-2.65, 0.47, 34.86], [-0.89, 0.49, 33.75], [-4.42, 3.55, 45.32], [-3.54, 2.01, 42.87], [-5.31, 2.01, 41.76], [-4.42, 3.55, 40.66], [-3.53, 2.02, 38.31], [-4.42, 3.55, 35.95], [-5.31, 2.02, 34.86], [-3.54, 2.01, 33.77], [-4.42, 0.48, 45.32], [-3.54, -1.06, 42.87], [-5.31, -1.06, 41.76], [-4.42, 0.48, 40.66], [-3.53, -1.06, 38.31], [-4.42, 0.48, 35.95], [-5.31, -1.06, 34.89], [-3.54, -1.07, 33.75]], "relaxed_positions_A": [[-1.78, 1.02, 6.52], [-3.55, 2.05, 8.31], [-1.78, 1.02, 10.1], [-3.55, 2.05, 13.58], [-1.77, 1.02, 15.38], [-3.55, 2.05, 17.17], [-1.77, 1.02, 20.7], [-3.55, 2.05, 22.49], [-1.77, 1.02, 24.29], [-3.54, 2.02, 27.93], [-1.54, 0.88, 29.55], [-3.54, 2.02, 31.03], [-3.55, -2.05, 6.52], [-0.01, 2.05, 8.31], [-3.55, -2.05, 10.1], [0.0, 2.05, 13.58], [-3.55, -2.05, 15.38], [0.0, 2.05, 17.17], [-3.55, -2.05, 20.7], [0.0, 2.05, 22.49], [-3.55, -2.05, 24.29], [-5.32, -1.05, 27.66], [-3.55, -1.81, 29.55], [-5.31, -1.05, 31.52], [-0.0, 4.09, 6.52], [-1.78, -1.02, 8.31], [-0.01, 4.09, 10.1], [-1.77, 5.12, 13.58], [0.0, 4.09, 15.38], [-1.77, 5.12, 17.17], [0.0, 4.09, 20.7], [-1.77, 5.12, 22.49], [0.0, 4.09, 24.29], [-1.77, 5.09, 27.68], [-0.22, 3.93, 29.55], [-1.77, 5.09, 31.53], [-1.76, 5.1, 45.41], [-0.88, 3.56, 42.95], [-2.65, 3.56, 41.84], [-1.76, 5.09, 40.75], [-0.87, 3.56, 38.39], [-1.76, 5.09, 36.0], [-2.65, 3.55, 34.9], [-0.86, 3.55, 33.79], [-1.76, 2.03, 45.41], [-0.88, 0.49, 42.95], [-2.65, 0.49, 41.84], [-1.76, 2.02, 40.75], [-0.87, 0.49, 38.39], [-1.76, 2.02, 36.02], [-2.66, 0.49, 34.9], [-0.88, 0.5, 33.79], [-4.42, 3.56, 45.41], [-3.53, 2.02, 42.95], [-5.31, 2.02, 41.84], [-4.42, 3.56, 40.75], [-3.53, 2.03, 38.39], [-4.42, 3.56, 36.02], [-5.3, 2.03, 34.9], [-3.54, 2.02, 33.8], [-4.42, 0.49, 45.41], [-3.53, -1.05, 42.95], [-5.31, -1.05, 41.84], [-4.42, 0.49, 40.75], [-3.53, -1.05, 38.39], [-4.42, 0.49, 36.02], [-5.31, -1.05, 34.92], [-3.55, -1.06, 33.79]], "largest_force_eV_per_A": 0.018}, "run_times": ["structure search with the learned potential PET-MAD and D3 (68 atoms): 70 s on 16 vCPUs (AMD EPYC).", "r²SCAN+rVV10 potentials and edges of a bulk crystal in our DFT code (6 atoms): 4 s on 16 vCPUs (AMD EPYC).", "HSE06 band edges of a bulk crystal in our DFT code (6 atoms): 31 s on 16 vCPUs (Intel Xeon).", "r²SCAN+rVV10 relaxation of a slab in our DFT code, 3 runs (32 to 68 atoms): 23 to 192 s each on 16 vCPUs (AMD EPYC, Intel Xeon).", "r²SCAN+rVV10 single point of a slab in our DFT code, 3 runs (32 to 68 atoms): 69 to 126 s each on 16 vCPUs (AMD EPYC, Intel Xeon)."]}